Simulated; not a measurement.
{"series": "Co at the grain boundaries of Cu (fcc)", "what_changes": "the boundary", "about": "These values are gathered from the members' own records, and the series may have further members that aren't given here. A pair of members is compared in the methods that have both. The methods disagree on it if two put it in opposite orders, each by more than any stated margin, and it's otherwise too close to tell if one is within that margin. Signs are counted likewise. A percentage is null where the mean size is within the margin. Agreement between methods doesn't show that they're right.", "quantities": [{"quantity": "segregation energy, in eV: the guest's lowest form at the boundary less its lowest in the bulk, so negative where it's bound", "methods_and_checks": ["r²SCAN relaxations, from a learned potential's search, with the other methods as single points on those structures, scaled to their own lattices. They're at 0 K, with one guest in a small periodic cell. In our tests on 14 cases in metals, twice the area moved the lowest segregation energy by 0.04 eV on average (6% of the mean size, and at most 0.20 eV), and the change in the work of separation by 0.05 eV on average (5% of the mean size, and at most 0.39 eV). Harder searches on other potentials found a form over 0.05 eV lower, in the bulk or at the boundary, in none of 40 random cases, and on the faces in 1 of 40. This sort missed its lab check, of segregation energies in metals. Differences between guests' enthalpies in one metal were off by 0.43 eV, or 139% of their measured size. The median of three of our higher-energy boundaries stood for a polycrystal. Ours is the lowest site's energy at 0 K, while a measurement is made hot, and averages over many sites."], "members": [{"member": "Σ3 (111)[1-10] symmetric tilt boundary", "r²SCAN": 0.01, "PBEsol": 0.03, "RPBE": 0.01}, {"member": "Σ11 (113)[1-10] symmetric tilt boundary", "r²SCAN": 0.0, "PBEsol": 0.04, "RPBE": 0.01}, {"member": "Σ7 (111) twist boundary", "r²SCAN": 0.0, "PBEsol": 0.02, "RPBE": 0.0}, {"member": "Σ3 (112)[1-10] symmetric tilt boundary", "r²SCAN": 0.01, "PBEsol": 0.05, "RPBE": 0.04}, {"member": "Σ9 (114)[1-10] symmetric tilt boundary", "r²SCAN": -0.01}, {"member": "Σ9 (111)/(-1-15)[1-10] asymmetric tilt boundary", "r²SCAN": -0.01, "PBEsol": 0.06, "RPBE": 0.03}, {"member": "Σ27 (115)[1-10] symmetric tilt boundary", "note": "In PBEsol, at the boundary, there's no value. Another form or spin state lies over 0.05 eV below r²SCAN's lowest there, in that method.", "r²SCAN": -0.02, "RPBE": 0.06}, {"member": "Σ11 (332)[1-10] symmetric tilt boundary", "r²SCAN": 0.0, "PBEsol": 0.01, "RPBE": 0.0}, {"member": "Σ5 (001) twist boundary", "r²SCAN": -0.07}, {"member": "Σ13 (320)[001] symmetric tilt boundary", "r²SCAN": -0.01}, {"member": "Σ9 (221)[1-10] symmetric tilt boundary", "r²SCAN": 0.0, "PBEsol": 0.0, "RPBE": 0.0}, {"member": "Σ19 (331)[1-10] symmetric tilt boundary", "r²SCAN": 0.0, "PBEsol": 0.04, "RPBE": 0.02}, {"member": "Σ13 (431)[-111] symmetric tilt boundary", "r²SCAN": -0.05}, {"member": "Σ13 (510)[001] symmetric tilt boundary", "r²SCAN": -0.12}, {"member": "Σ7 (321)[-111] symmetric tilt boundary", "r²SCAN": -0.02, "PBEsol": 0.0, "RPBE": -0.01}, {"member": "Σ5 (310)[001] symmetric tilt boundary", "r²SCAN": -0.1}, {"member": "Σ17 (410)[001] symmetric tilt boundary", "r²SCAN": -0.12}, {"member": "Σ5 (210)[001] symmetric tilt boundary", "r²SCAN": -0.01}], "agreement": {"margin": 0.05, "RPBE against r²SCAN": {"on_each_member's_sign": {"agree": 0, "disagree": 0, "too_close_to_tell": 10}, "on_each_pair's_order": {"agree": 0, "disagree": 0, "too_close_to_tell": 45}, "mean_difference": 0.019, "mean_absolute_difference_as_percent_of_the_mean_size": null, "mean_absolute_difference_in_changes_between_members_as_percent_of_their_mean_size": null}, "PBEsol against r²SCAN": {"on_each_member's_sign": {"agree": 0, "disagree": 0, "too_close_to_tell": 9}, "on_each_pair's_order": {"agree": 0, "disagree": 0, "too_close_to_tell": 36}, "mean_difference": 0.0289, "mean_absolute_difference_as_percent_of_the_mean_size": null, "mean_absolute_difference_in_changes_between_members_as_percent_of_their_mean_size": null}}}, {"quantity": "change in the ideal work of separation, in eV for each guest, when the boundary is parted into two free faces, with the guest in its lowest form on or just under either face", "methods_and_checks": ["r²SCAN relaxations, from a learned potential's search, with the other methods as single points on those structures, scaled to their own lattices. They're at 0 K, with one guest in a small periodic cell. In our tests on 14 cases in metals, twice the area moved the lowest segregation energy by 0.04 eV on average (6% of the mean size, and at most 0.20 eV), and the change in the work of separation by 0.05 eV on average (5% of the mean size, and at most 0.39 eV). Harder searches on other potentials found a form over 0.05 eV lower, in the bulk or at the boundary, in none of 40 random cases, and on the faces in 1 of 40. This sort passed its lab check, of the sign of a guest's effect on cohesion in metals. Most of those measurements are loose, and the size of the change is unchecked."], "members": [{"member": "Σ3 (111)[1-10] symmetric tilt boundary", "r²SCAN": 0.0, "PBEsol": 0.04, "RPBE": 0.02}, {"member": "Σ11 (113)[1-10] symmetric tilt boundary", "r²SCAN": 0.0, "PBEsol": -0.05, "RPBE": -0.04}, {"member": "Σ7 (111) twist boundary", "r²SCAN": 0.01, "PBEsol": 0.03, "RPBE": 0.01}, {"member": "Σ3 (112)[1-10] symmetric tilt boundary", "r²SCAN": 0.0, "PBEsol": 0.01, "RPBE": 0.0}, {"member": "Σ9 (114)[1-10] symmetric tilt boundary", "r²SCAN": 0.06}, {"member": "Σ9 (111)/(-1-15)[1-10] asymmetric tilt boundary", "r²SCAN": 0.02, "PBEsol": -0.04, "RPBE": -0.03}, {"member": "Σ27 (115)[1-10] symmetric tilt boundary", "note": "In PBEsol, at the boundary, there's no value. Another form or spin state lies over 0.05 eV below r²SCAN's lowest there, in that method.", "r²SCAN": 0.02, "RPBE": -0.08}, {"member": "Σ11 (332)[1-10] symmetric tilt boundary", "r²SCAN": 0.0, "PBEsol": 0.04, "RPBE": 0.02}, {"member": "Σ5 (001) twist boundary", "r²SCAN": 0.09}, {"member": "Σ13 (320)[001] symmetric tilt boundary", "r²SCAN": -0.01}, {"member": "Σ9 (221)[1-10] symmetric tilt boundary", "r²SCAN": 0.0, "PBEsol": 0.07, "RPBE": 0.04}, {"member": "Σ19 (331)[1-10] symmetric tilt boundary", "r²SCAN": -0.01, "PBEsol": 0.02, "RPBE": 0.0}, {"member": "Σ13 (431)[-111] symmetric tilt boundary", "r²SCAN": 0.02}, {"member": "Σ13 (510)[001] symmetric tilt boundary", "r²SCAN": 0.14}, {"member": "Σ7 (321)[-111] symmetric tilt boundary", "r²SCAN": 0.0, "PBEsol": -0.04, "RPBE": -0.05}, {"member": "Σ5 (310)[001] symmetric tilt boundary", "r²SCAN": 0.11}, {"member": "Σ17 (410)[001] symmetric tilt boundary", "r²SCAN": 0.13}, {"member": "Σ5 (210)[001] symmetric tilt boundary", "r²SCAN": -0.02}], "agreement": {"margin": 0.05, "RPBE against r²SCAN": {"on_each_member's_sign": {"agree": 0, "disagree": 0, "too_close_to_tell": 10}, "on_each_pair's_order": {"agree": 0, "disagree": 0, "too_close_to_tell": 45}, "mean_difference": -0.015, "mean_absolute_difference_as_percent_of_the_mean_size": null, "mean_absolute_difference_in_changes_between_members_as_percent_of_their_mean_size": null}, "PBEsol against r²SCAN": {"on_each_member's_sign": {"agree": 0, "disagree": 0, "too_close_to_tell": 9}, "on_each_pair's_order": {"agree": 0, "disagree": 0, "too_close_to_tell": 36}, "mean_difference": 0.00667, "mean_absolute_difference_as_percent_of_the_mean_size": null, "mean_absolute_difference_in_changes_between_members_as_percent_of_their_mean_size": null}}}]}